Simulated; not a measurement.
{"series": "Adsorption of SiHx on Si₀.₅Ge₀.₅(100)-(2×1), with one H on each dimer atom", "what_changes": "the number of H", "about": "These values are gathered from the members' own records, and the series may have further members that aren't given here. A pair of members is compared in the methods that have both. The methods disagree on it if two put it in opposite orders, each by more than any stated margin, and it's otherwise too close to tell if one is within that margin. Signs are counted likewise. A percentage is null where the mean size is within the margin. Agreement between methods doesn't show that they're right.", "quantities": [{"quantity": "adsorption energy, in eV", "methods_and_checks": ["Plane-wave PAW DFT, with one adsorbate in a periodic slab's cell. A learned potential proposed the poses, r²SCAN+rVV10 relaxed the best, and the other functionals took its lowest structure, which they relaxed again on metals and left as it was elsewhere, so another form may be lower in them. Each value is for the lowest structure found in which the adsorbate stays whole, counted from the clean slab and the free adsorbate, and is negative for binding. A member that reacted in every start, or in effect in its lowest structure, is missing. Reactions weren't searched for and no barrier was calculated, so a member with no remark on a lower product may be only metastable too. Members can also differ in their cell, as each one's coverage shows, and unlike surfaces in their slab's thickness and in how fully they're ended."], "members": [{"member": "SiH3", "note": "0.8 per nm²; Si bonded to the surface's Si at 2.35 Å, with 1 Ge–Si bond of the slab opened; the search also met a lower product of a reaction, at -1.03 eV in r²SCAN+rVV10; its class is unchecked against measurements", "r²SCAN+rVV10": -0.92, "rev-vdW-DF2": -0.95, "RPBE-D3": -0.96, "HSE06-D3": -1.08, "ωB97M-V": -1.03}, {"member": "SiH4", "note": "0.8 per nm²; no bond to the surface; its class is unchecked against measurements", "r²SCAN+rVV10": -0.2, "rev-vdW-DF2": -0.2, "RPBE-D3": -0.2, "HSE06-D3": -0.31, "ωB97M-V": -0.28}], "agreement": {"margin": 0.05, "all methods": {"on_each_member's_sign": {"agree": 2, "disagree": 0}, "on_each_pair's_order": {"agree": 1, "disagree": 0}}, "rev-vdW-DF2 against r²SCAN+rVV10": {"on_each_member's_sign": {"agree": 2, "disagree": 0}, "on_each_pair's_order": {"agree": 1, "disagree": 0}, "mean_difference": -0.015, "mean_absolute_difference_as_percent_of_the_mean_size": 2.7, "mean_absolute_difference_in_changes_between_members_as_percent_of_their_mean_size": 4.2}, "RPBE-D3 against r²SCAN+rVV10": {"on_each_member's_sign": {"agree": 2, "disagree": 0}, "on_each_pair's_order": {"agree": 1, "disagree": 0}, "mean_difference": -0.02, "mean_absolute_difference_as_percent_of_the_mean_size": 3.6, "mean_absolute_difference_in_changes_between_members_as_percent_of_their_mean_size": 5.6}, "HSE06-D3 against r²SCAN+rVV10": {"on_each_member's_sign": {"agree": 2, "disagree": 0}, "on_each_pair's_order": {"agree": 1, "disagree": 0}, "mean_difference": -0.135, "mean_absolute_difference_as_percent_of_the_mean_size": 24.1, "mean_absolute_difference_in_changes_between_members_as_percent_of_their_mean_size": 6.9}, "ωB97M-V against r²SCAN+rVV10": {"on_each_member's_sign": {"agree": 2, "disagree": 0}, "on_each_pair's_order": {"agree": 1, "disagree": 0}, "mean_difference": -0.095, "mean_absolute_difference_as_percent_of_the_mean_size": 17.0, "mean_absolute_difference_in_changes_between_members_as_percent_of_their_mean_size": 4.2}}}]}